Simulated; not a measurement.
{"formula": "Ba2Ga2SiO7", "space_group": "P2_1", "property": "effective masses", "method": {"name": "r²SCAN without spin–orbit coupling or phonons, as the bare bands' conductivity masses, averaged over each edge's carriers at 300 K", "program": "The DFT code and BoltzTraP2 26.3.1", "known_error": "We have no test on bands as narrow as its holes', whose masses depend strongly on the functional, and whose real carriers often hop as small polarons, while in our tests the electrons' masses of 12 semiconductors were 8% off HSE06's."}, "notes": ["A carrier's mass is the harmonic mean over directions.", "The distance to the next band is the least at one k-point, among the states within 0.1 eV of the edge.", "Values are capped at 50 mₑ. A heavier mass is only rough, and the interpolation's noise can make it far too light.", "Coordinates of k are in the reciprocal axes of the conventional cell.", "The remaining notes are on the crystal's structure and ground state.", "The gap in r²SCAN is typically 20 to 30% too narrow, by our tests."], "values": {"electron_mass_mₑ": 0.42, "electron_masses_by_direction_mₑ": {"along c": 0.4, "along b": 0.4, "along a": 0.48}, "electron_density_of_states_mass_mₑ": 0.42, "effective_density_of_conduction_states_at_300_K_per_cm3": 6.8e+18, "conduction_bottom_at": "Γ", "distance_to_the_next_conduction_band_eV": 1.81, "hole_mass_mₑ": 8.4, "hole_masses_by_direction_mₑ": {"along b": 2.9, "at 17° from c": "over 50", "at 17° from the normal to the bc plane": "over 50"}, "hole_density_of_states_mass_mₑ": 13, "effective_density_of_valence_states_at_300_K_per_cm3": 1.1e+21, "valence_top_at": "zone-boundary point k = (0.5, 0, 0.5)", "distance_to_the_next_valence_band_eV": 0.04}, "structure": {"cell": {"a": 5.602, "b": 8.142, "c": 8.146, "beta": 89.99}, "sites": [["Ba", "2a", 0.0022, 0, 0.0919], ["Ba", "2a", 0.0144, 0.6757, 0.4176], ["Ga", "2a", 0.4751, 0.4773, 0.6082], ["Ga", "2a", 0.4994, 0.3354, 0.2456], ["Si", "2a", 0.4616, 0.1953, 0.8902], ["O", "2a", 0.2064, 0.9796, 0.3869], ["O", "2a", 0.2531, 0.6953, 0.1038], ["O", "2a", 0.3129, 0.6654, 0.6808], ["O", "2a", 0.318, 0.4144, 0.4157], ["O", "2a", 0.3307, 0.2518, 0.0647], ["O", "2a", 0.3386, 0.0158, 0.8441], ["O", "2a", 0.3494, 0.3217, 0.7543]], "relaxed_in": "r²SCAN", "starting_structure": "a guess, made by putting other elements into another crystal's structure, and relaxing or resizing it with learned potentials"}, "ground_state": {"method": "r²SCAN", "program": "dft", "energy_above_hull_meV_per_atom": 0, "magnetic_order": "none"}, "notes_on_the_results": {"notes": ["Holes, whose edge lies at the zone-boundary point k = (0.5, 0, 0.5): 2.90 mₑ along b, 100 at 17° from c and 280 at 17° from the normal to the bc plane, with a harmonic mean of 8.37. Their density-of-states mass, with all bands and valleys, is 12.5 mₑ. At the edge's own wavevector, the next band lies 0.13 eV lower. Among the states within 0.1 eV of the edge, that vertical distance falls to about 0.04 eV."]}, "run_times": {"this_property": ["r²SCAN single point with band energies, 6 runs (24 atoms, 24 k-points): from 18 s (bands at 48 k-points) to 64 s (bands at 320 k-points) on 16 vCPUs (AMD EPYC), summing to 4.4 min.", "r²SCAN single point with band energies (24 atoms, 24 k-points, bands at 1 k-point): 20 s on 4 vCPUs (AMD EPYC).", "BoltzTraP2, band interpolation and Boltzmann transport (24 atoms, 5 bands, 612 irreducible k-points): 19 s on 4 vCPUs (AMD EPYC).", "Together these used 72 vCPU-minutes."]}}